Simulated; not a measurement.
{"material": "Pmn2₁ Cu₃AsS₄(010) on Fm-3m GeTe(111)", "family": "junctions of semiconductors and insulators", "design": {"substrate": "GeTe Fm-3m", "film": "Cu3AsS4", "fit": 1}, "method": "One abrupt interface between two stoichiometric slabs in vacuum, at 0 K, with the film strained to the substrate. Each crystal was relaxed beforehand in r²SCAN+rVV10 in VASP. The learned potential PET-MAD ranked its faces and endings, and with D3 chose the arrangement, and but for a ferromagnet set the film's thinning and inner displacements and each slab's far face, which DFT holds as they are. r²SCAN+rVV10 in our DFT code (PAW, 480 eV, dipole correction) relaxed up to 6 Å on each side of the interface, and the same atoms of each slab alone, for up to three pairs of endings. The values are those of the pair with the highest work of separation less what its two cuts cost in the potential. Band edges are those of the unstrained bulk crystals in HSE06, plus any spin–orbit shift from r²SCAN in VASP, lined up by the atoms' potentials in each slab's middle, and followed to the interface along any field there.", "check_against_measurements": {"summary": "The valence offsets were compared with published measurements on 103 pairs, whatever face was measured, and the conduction offsets on 40, many of them derived from measured gaps. They were 0.91 and 0.93 eV off (root mean square). Half of the valence offsets were within 0.38 eV, but 19 missed by over 1 eV, and the worst by 3.9 eV. Sorted afterwards, those with a face that is said to be made neutral by a partly filled plane, or with a warning of a field, did no better than predicting no change, and those with a gap of over 6 eV were about 1.2 eV off. The work and the dipole are unchecked. About a fifth of the library was added after this comparison: most of its magnets, ordered alloys and semimetals, every crystal of over 24 atoms, and those with Pr, Nd or a noble gas.", "properties": {"valence offset": {"bar": "missed, with a mean error in a change of 0.92 eV, against a bar of 0.35 and 1.76 for predicting no change", "least_change_taken_as_resolved": "0.95 eV"}, "conduction offset": {"bar": "missed, with a mean error in a change of 0.70 eV, against a bar of 0.35 and 1.42 for predicting no change", "least_change_taken_as_resolved": "0.95 eV"}}}, "known_limit": "Our DFT code often warns that a k-mesh, which is shifted off Γ, lacks the crystal's symmetry. For 107 bulk crystals with that warning, the HSE06 gaps were within 0.1 eV of VASP's. Its effect on the slabs is untested.", "warnings": ["GeTe's bare levels, and so the dipole, are those of its partly filled plane, and may be far from a real surface's.", "Spin–orbit coupling may close or invert GeTe's gap, which these edges don't allow for, so they may be out by a few tenths of an eV.", "Nothing tests whether the two crystals would react, or whether this interface could be grown. Other faces, endings or oxygen contents can give very different values."], "substrate": {"formula": "GeTe", "space_group": "Fm-3m", "lattice_lengths_A": [5.945, 5.945, 5.945], "face": "(111)", "cells_in_the_ending": 2, "outer_planes_before_relaxing": "Ge, Te₂ at 1.7 Å", "hse06_gap_eV": 0.28, "spin_orbit_coupling_included": true, "bare_ionisation_energy_eV": 4.43, "bare_electron_affinity_eV": 4.15}, "film": {"formula": "Cu3AsS4", "space_group": "Pmn2_1", "lattice_lengths_A": [7.335, 6.383, 6.107], "face": "(010)", "cells_in_the_ending": 1, "outer_planes_before_relaxing": "Cu₂S₂, CuAsS₂ at 1.1 Å", "hse06_gap_eV": 0.97, "spin_orbit_coupling_included": true, "bare_ionisation_energy_eV": 5.6, "bare_electron_affinity_eV": 4.63}, "fit": "2 cells of Cu₃AsS₄(010) on 6 of GeTe(111), with [100] along [1-21], in 91.8 Å² and 212 atoms; the film is strained by +3.2% and −0.7% in the plane and −0.6% along its normal", "values": {"valence_offset_eV": -0.52, "conduction_offset_eV": 0.17, "work_of_separation_J_per_m2": 0.44, "shortest_distance_across_A": 2.17, "interface_dipole_eV": 0.65, "alignment": "straddling (type I), with the lower conduction edge in GeTe and the higher valence edge in GeTe"}, "standard_errors": {}, "definitions": {"valence_offset_eV": "The film's valence edge less the substrate's.", "conduction_offset_eV": "The film's conduction edge less the substrate's.", "work_of_separation_J_per_m2": "The energy to part the interface into two relaxed slabs, with the film still strained.", "shortest_distance_across_A": "The shortest distance between an atom of the substrate and one of the film.", "interface_dipole_eV": "How far joining raises the film's levels against the substrate's, from where a common vacuum level puts them."}, "search": ["the learned potential PET-MAD, with D3's dispersion, relaxed 32 placings, and has a work of separation of 0.52 J/m² for this one", "GeTe(111) is made neutral by a partly filled outer plane, and ends, before relaxing and in 2 cells of its face, in Ge, Te₂ at 1.7 Å", "Cu₃AsS₄ ends, before relaxing and in one cell of its face, in Cu₂S₂, CuAsS₂ at 1.1 Å"], "other_endings": [], "bonding": "shortest distance across 2.17 Å (S–Ge, the film's atom first); contacts within 1.17 times their covalent radii and 0.7 Å of both atoms' shortest: S–Ge 1.1 per nm² at 2.17 Å, Cu–Ge 2.2 per nm² at 2.39–2.54 Å", "structure": {"cell_A": [[0.0, 7.281, 0.0], [-12.611, 0.0, 0.0], [0.0, 0.0, 64.0]], "symbols": "Ge Te Te Ge Ge Te Te Ge Ge Te Te Ge Ge Te Te Ge Ge Te Te Ge Ge Te Te Ge Ge Te Te Ge Ge Te Te Ge Ge Te Te Ge Ge Te Te Ge Ge Te Te Ge Ge Te Te Ge Ge Te Te Ge Ge Te Te Ge Ge Te Te Ge Ge Te Te Ge Ge Te Te Ge Ge Te Te Ge Ge Te Te Ge Ge Te Te Ge Ge Te Te Ge S S Cu Cu S As Cu S S Cu As S Cu Cu S S S S Cu Cu S As Cu S S Cu As S Cu Cu S S S S Cu Cu S As Cu S S Cu As S Cu Cu S S S S Cu Cu S As Cu S S Cu As S Cu Cu S S S S Cu Cu S As Cu S S Cu As S Cu Cu S S S S Cu Cu S As Cu S S Cu As S Cu Cu S S S S Cu Cu S As Cu S S Cu As S Cu Cu S S S S Cu Cu S As Cu S S Cu As S Cu Cu S S", "substrate_atoms": 84, "positions_from_the_learned_potential_A": [[-6.29, 6.06, 7.52], [-8.39, 4.82, 8.89], [-6.3, 1.15, 8.91], [-8.4, 0.04, 10.44], [-6.3, 3.71, 10.96], [-6.3, 6.01, 12.51], [-8.4, 2.41, 12.43], [-6.31, 1.21, 14.19], [-4.2, 4.85, 14.19], [-8.41, 7.28, 15.91], [-6.31, 3.64, 15.91], [-8.41, 2.43, 17.63], [-6.31, 6.07, 17.63], [-6.31, 1.21, 19.34], [-4.2, 4.85, 19.34], [-6.31, 3.64, 21.06], [-8.41, 7.28, 21.06], [-8.41, 2.43, 22.77], [-6.31, 6.07, 22.77], [-8.41, 4.85, 24.49], [-6.31, 1.21, 24.49], [-6.3, 3.71, 26.16], [-8.44, 7.27, 26.25], [-6.45, 5.95, 27.78], [-8.5, 2.4, 28.22], [-8.36, 4.98, 29.67], [-6.29, 1.26, 29.71], [-6.31, 3.69, 30.7], [-2.09, 6.06, 7.52], [-4.19, 4.82, 8.89], [-2.1, 1.15, 8.91], [-4.2, 0.04, 10.44], [-2.1, 3.71, 10.96], [-2.1, 6.01, 12.51], [-4.2, 2.41, 12.43], [-2.1, 1.21, 14.19], [-0.0, 4.85, 14.19], [-4.2, 7.28, 15.91], [-2.1, 3.64, 15.91], [-4.2, 2.43, 17.63], [-2.1, 6.07, 17.63], [-2.1, 1.21, 19.34], [-0.0, 4.85, 19.34], [-2.1, 3.64, 21.06], [-4.2, 7.28, 21.06], [-4.2, 2.43, 22.77], [-2.1, 6.07, 22.77], [-4.2, 4.85, 24.49], [-2.1, 1.21, 24.49], [-2.09, 3.7, 26.16], [-4.13, 0.04, 26.23], [-2.1, 6.0, 27.7], [-4.16, 2.34, 28.12], [-4.16, 4.99, 29.82], [-2.12, 1.23, 29.76], [-2.18, 3.57, 31.09], [-10.49, 6.06, 7.52], [-12.6, 4.82, 8.89], [-10.5, 1.15, 8.91], [-12.6, 0.04, 10.44], [-10.5, 3.71, 10.96], [-10.51, 6.01, 12.51], [-12.61, 2.41, 12.43], [-10.51, 1.21, 14.19], [-8.41, 4.85, 14.19], [0.0, 7.28, 15.91], [-10.51, 3.64, 15.91], [0.0, 2.43, 17.63], [-10.51, 6.07, 17.63], [-10.51, 1.21, 19.34], [-8.41, 4.85, 19.34], [-10.51, 3.64, 21.06], [0.0, 7.28, 21.06], [0.0, 2.43, 22.77], [-10.51, 6.07, 22.77], [0.0, 4.85, 24.49], [-10.51, 1.21, 24.49], [-10.51, 3.7, 26.17], [-0.0, 0.01, 26.26], [-10.55, 5.97, 27.72], [-12.6, 2.37, 28.31], [-12.6, 4.85, 29.97], [-10.52, 1.27, 29.88], [-10.6, 3.5, 31.45], [-9.25, 3.05, 56.48], [-9.25, 6.65, 56.48], [-11.33, 3.0, 55.81], [-11.33, 6.7, 55.81], [-12.51, 4.85, 55.57], [-8.5, 4.85, 55.43], [-2.24, 1.21, 55.29], [-12.52, 1.21, 55.25], [-9.31, 4.85, 53.33], [-11.62, 4.84, 53.42], [-11.64, 1.2, 53.18], [-9.37, 1.21, 53.16], [-2.13, 3.05, 52.23], [-2.13, 6.64, 52.23], [-12.46, 3.05, 52.18], [-12.46, 6.64, 52.19], [-9.31, 3.03, 50.12], [-9.31, 6.66, 50.12], [-11.61, 3.01, 50.07], [-11.61, 6.68, 50.07], [-12.5, 4.84, 49.08], [-8.49, 4.84, 49.06], [-2.18, 1.2, 48.99], [-12.49, 1.2, 48.98], [-9.33, 4.84, 46.98], [-11.64, 4.84, 46.98], [-11.64, 1.2, 46.91], [-9.35, 1.2, 46.88], [-2.15, 3.03, 45.89], [-2.16, 6.65, 45.89], [-12.46, 3.01, 45.84], [-12.46, 6.67, 45.84], [-9.31, 3.03, 43.78], [-9.31, 6.66, 43.78], [-11.61, 3.01, 43.73], [-11.61, 6.68, 43.73], [-12.5, 4.84, 42.74], [-8.49, 4.84, 42.71], [-2.18, 1.2, 42.65], [-12.49, 1.2, 42.64], [-9.33, 4.84, 40.64], [-11.64, 4.84, 40.63], [-11.64, 1.2, 40.56], [-9.35, 1.2, 40.54], [-2.15, 3.03, 39.55], [-2.16, 6.65, 39.55], [-12.46, 3.01, 39.5], [-12.46, 6.67, 39.5], [-9.29, 3.03, 37.42], [-9.28, 6.71, 37.44], [-11.57, 3.02, 37.4], [-11.57, 6.67, 37.41], [-12.53, 4.85, 36.44], [-8.48, 4.87, 36.41], [-2.11, 1.17, 36.27], [-12.43, 1.2, 36.33], [-9.43, 5.13, 34.39], [-11.77, 4.99, 34.31], [-11.59, 1.18, 34.25], [-9.32, 1.42, 34.1], [-2.05, 3.06, 33.42], [-1.8, 6.56, 33.71], [-12.38, 3.04, 33.21], [-12.34, 6.76, 33.01], [-2.94, 3.05, 56.48], [-2.95, 6.65, 56.48], [-5.02, 3.0, 55.81], [-5.03, 6.7, 55.81], [-6.21, 4.85, 55.57], [-2.19, 4.85, 55.43], [-8.54, 1.21, 55.29], [-6.21, 1.21, 55.25], [-3.0, 4.85, 53.33], [-5.31, 4.84, 53.42], [-5.34, 1.2, 53.18], [-3.06, 1.21, 53.16], [-8.44, 3.05, 52.23], [-8.44, 6.64, 52.23], [-6.15, 3.05, 52.18], [-6.15, 6.64, 52.19], [-3.01, 3.03, 50.12], [-3.01, 6.66, 50.12], [-5.31, 3.01, 50.07], [-5.31, 6.68, 50.07], [-6.2, 4.84, 49.08], [-2.18, 4.84, 49.06], [-8.49, 1.2, 48.99], [-6.18, 1.2, 48.98], [-3.03, 4.84, 46.98], [-5.33, 4.84, 46.98], [-5.34, 1.2, 46.91], [-3.04, 1.2, 46.88], [-8.45, 3.03, 45.89], [-8.46, 6.65, 45.89], [-6.16, 3.01, 45.84], [-6.16, 6.67, 45.84], [-3.01, 3.03, 43.78], [-3.01, 6.66, 43.78], [-5.31, 3.01, 43.73], [-5.31, 6.68, 43.73], [-6.2, 4.84, 42.74], [-2.18, 4.84, 42.71], [-8.49, 1.2, 42.65], [-6.18, 1.2, 42.64], [-3.03, 4.84, 40.64], [-5.33, 4.84, 40.63], [-5.34, 1.2, 40.56], [-3.04, 1.2, 40.54], [-8.45, 3.03, 39.55], [-8.46, 6.65, 39.55], [-6.16, 3.01, 39.5], [-6.16, 6.67, 39.5], [-3.0, 2.98, 37.43], [-3.0, 6.66, 37.44], [-5.3, 2.97, 37.39], [-5.28, 6.59, 37.4], [-6.18, 4.79, 36.35], [-2.2, 4.82, 36.43], [-8.4, 1.21, 36.24], [-6.1, 1.14, 36.34], [-3.08, 4.84, 34.32], [-5.39, 5.07, 34.24], [-5.24, 1.41, 34.22], [-2.92, 1.13, 34.13], [-8.77, 3.37, 33.18], [-8.13, 6.87, 33.81], [-6.57, 3.59, 32.87], [-6.04, 6.93, 33.12]], "relaxed_positions_A": [[-6.29, 6.06, 7.52], [-8.39, 4.82, 8.89], [-6.3, 1.15, 8.91], [-8.4, 0.04, 10.44], [-6.3, 3.71, 10.96], [-6.3, 6.01, 12.51], [-8.4, 2.41, 12.43], [-6.31, 1.21, 14.19], [-4.2, 4.85, 14.19], [-8.41, 7.28, 15.91], [-6.31, 3.64, 15.91], [-8.41, 2.43, 17.63], [-6.31, 6.07, 17.63], [-6.31, 1.21, 19.34], [-4.2, 4.85, 19.34], [-6.31, 3.64, 21.06], [-8.41, 7.28, 21.06], [-8.41, 2.43, 22.77], [-6.31, 6.07, 22.77], [-8.41, 4.85, 24.49], [-6.31, 1.21, 24.49], [-6.3, 3.67, 26.14], [-8.42, 7.31, 26.24], [-6.43, 5.97, 27.74], [-8.51, 2.39, 28.17], [-8.43, 5.0, 29.56], [-6.31, 1.25, 29.64], [-6.34, 3.7, 30.6], [-2.09, 6.06, 7.52], [-4.19, 4.82, 8.89], [-2.1, 1.15, 8.91], [-4.2, 0.04, 10.44], [-2.1, 3.71, 10.96], [-2.1, 6.01, 12.51], [-4.2, 2.41, 12.43], [-2.1, 1.21, 14.19], [0.0, 4.85, 14.19], [-4.2, 7.28, 15.91], [-2.1, 3.64, 15.91], [-4.2, 2.43, 17.63], [-2.1, 6.07, 17.63], [-2.1, 1.21, 19.34], [0.0, 4.85, 19.34], [-2.1, 3.64, 21.06], [-4.2, 7.28, 21.06], [-4.2, 2.43, 22.77], [-2.1, 6.07, 22.77], [-4.2, 4.85, 24.49], [-2.1, 1.21, 24.49], [-2.09, 3.68, 26.17], [-4.17, 0.04, 26.23], [-2.11, 6.06, 27.67], [-4.16, 2.34, 28.1], [-4.16, 4.97, 29.72], [-2.13, 1.17, 29.71], [-2.18, 3.53, 31.03], [-10.49, 6.06, 7.52], [-12.6, 4.82, 8.89], [-10.5, 1.15, 8.91], [-12.6, 0.04, 10.44], [-10.5, 3.71, 10.96], [-10.51, 6.01, 12.51], [-12.61, 2.41, 12.43], [-10.51, 1.21, 14.19], [-8.41, 4.85, 14.19], [0.0, 7.28, 15.91], [-10.51, 3.64, 15.91], [0.0, 2.43, 17.63], [-10.51, 6.07, 17.63], [-10.51, 1.21, 19.34], [-8.41, 4.85, 19.34], [-10.51, 3.64, 21.06], [0.0, 7.28, 21.06], [0.0, 2.43, 22.77], [-10.51, 6.07, 22.77], [0.0, 4.85, 24.49], [-10.51, 1.21, 24.49], [-10.52, 3.67, 26.18], [-0.0, 0.04, 26.23], [-10.53, 5.99, 27.7], [-12.61, 2.37, 28.28], [-12.57, 4.81, 29.93], [-10.52, 1.22, 29.81], [-10.56, 3.46, 31.36], [-9.22, 3.04, 56.46], [-9.22, 6.64, 56.46], [-11.3, 2.99, 55.78], [-11.3, 6.69, 55.79], [-12.48, 4.84, 55.55], [-8.47, 4.84, 55.41], [-2.21, 1.2, 55.27], [-12.49, 1.2, 55.23], [-9.28, 4.84, 53.3], [-11.59, 4.83, 53.4], [-11.61, 1.2, 53.16], [-9.34, 1.2, 53.13], [-2.1, 3.04, 52.21], [-2.11, 6.63, 52.2], [-12.43, 3.04, 52.16], [-12.43, 6.63, 52.16], [-9.28, 3.02, 50.1], [-9.29, 6.65, 50.1], [-11.58, 3.0, 50.05], [-11.58, 6.67, 50.05], [-12.47, 4.83, 49.06], [-8.46, 4.84, 49.04], [-2.15, 1.19, 48.97], [-12.46, 1.19, 48.96], [-9.3, 4.83, 46.96], [-11.61, 4.83, 46.95], [-11.61, 1.19, 46.88], [-9.32, 1.19, 46.86], [-2.12, 3.02, 45.87], [-2.13, 6.64, 45.87], [-12.43, 3.01, 45.82], [-12.43, 6.66, 45.82], [-9.28, 3.02, 43.76], [-9.29, 6.65, 43.76], [-11.58, 3.0, 43.71], [-11.58, 6.67, 43.71], [-12.47, 4.83, 42.72], [-8.46, 4.84, 42.69], [-2.15, 1.19, 42.63], [-12.46, 1.19, 42.61], [-9.3, 4.83, 40.62], [-11.61, 4.83, 40.61], [-11.61, 1.19, 40.54], [-9.32, 1.19, 40.51], [-2.12, 3.02, 39.53], [-2.13, 6.64, 39.53], [-12.43, 3.01, 39.48], [-12.43, 6.66, 39.48], [-9.26, 3.03, 37.38], [-9.26, 6.71, 37.41], [-11.54, 3.02, 37.37], [-11.54, 6.66, 37.37], [-12.52, 4.84, 36.42], [-8.46, 4.87, 36.36], [-2.11, 1.19, 36.22], [-12.43, 1.2, 36.31], [-9.41, 5.11, 34.33], [-11.72, 4.99, 34.3], [-11.6, 1.18, 34.22], [-9.33, 1.4, 34.07], [-2.03, 3.04, 33.37], [-1.81, 6.6, 33.65], [-12.38, 3.06, 33.21], [-12.34, 6.73, 33.01], [-2.91, 3.04, 56.46], [-2.92, 6.64, 56.46], [-4.99, 2.99, 55.78], [-5.0, 6.69, 55.79], [-6.18, 4.84, 55.55], [-2.16, 4.84, 55.41], [-8.51, 1.2, 55.27], [-6.18, 1.2, 55.23], [-2.97, 4.84, 53.3], [-5.28, 4.83, 53.4], [-5.31, 1.2, 53.16], [-3.03, 1.2, 53.13], [-8.41, 3.04, 52.21], [-8.41, 6.63, 52.2], [-6.12, 3.04, 52.16], [-6.12, 6.63, 52.16], [-2.98, 3.02, 50.1], [-2.98, 6.65, 50.1], [-5.28, 3.0, 50.05], [-5.28, 6.67, 50.05], [-6.17, 4.83, 49.06], [-2.15, 4.84, 49.04], [-8.46, 1.19, 48.97], [-6.15, 1.19, 48.96], [-3.0, 4.83, 46.96], [-5.3, 4.83, 46.95], [-5.31, 1.19, 46.88], [-3.01, 1.19, 46.86], [-8.42, 3.02, 45.87], [-8.43, 6.64, 45.87], [-6.13, 3.01, 45.82], [-6.13, 6.66, 45.82], [-2.98, 3.02, 43.76], [-2.98, 6.65, 43.76], [-5.28, 3.0, 43.71], [-5.28, 6.67, 43.71], [-6.17, 4.83, 42.72], [-2.15, 4.84, 42.69], [-8.46, 1.19, 42.63], [-6.15, 1.19, 42.61], [-3.0, 4.83, 40.62], [-5.3, 4.83, 40.61], [-5.31, 1.19, 40.54], [-3.01, 1.19, 40.51], [-8.42, 3.02, 39.53], [-8.43, 6.64, 39.53], [-6.13, 3.01, 39.48], [-6.13, 6.66, 39.48], [-2.97, 2.97, 37.4], [-2.97, 6.66, 37.41], [-5.25, 2.95, 37.37], [-5.24, 6.53, 37.36], [-6.15, 4.75, 36.31], [-2.19, 4.82, 36.37], [-8.39, 1.22, 36.21], [-6.1, 1.1, 36.36], [-3.06, 4.85, 34.25], [-5.35, 5.11, 34.22], [-5.29, 1.5, 34.26], [-2.96, 1.15, 34.11], [-8.74, 3.33, 33.13], [-8.11, 6.87, 33.76], [-6.55, 3.64, 32.76], [-6.02, 6.98, 33.12]], "largest_force_eV_per_A": 0.036}, "run_times": ["structure search with the learned potential PET-MAD and D3 (212 atoms): 504 s on 16 vCPUs (AMD EPYC).", "r²SCAN+rVV10 potentials and edges of a bulk crystal in our DFT code, 2 runs (2 to 16 atoms): 3 to 9 s each on 16 vCPUs (AMD EPYC).", "HSE06 band edges of a bulk crystal in our DFT code, 2 runs (2 to 16 atoms): 5 to 26 s each on 16 vCPUs (AMD EPYC, Intel Xeon).", "r²SCAN+rVV10 relaxation of a slab in our DFT code, 3 runs (84 to 212 atoms): 117 to 833 s each on 16 vCPUs (AMD EPYC).", "r²SCAN+rVV10 single point of a slab in our DFT code, 3 runs (84 to 212 atoms): 83 to 511 s each on 16 vCPUs (AMD EPYC)."]}